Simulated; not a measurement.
{"film": "amorphous In–Ga–Zn oxide (In:Ga:Zn = 1:4:1)", "defect": "one added F", "series": "Added F atoms in amorphous In–Ga–Zn oxide (In:Ga:Zn = 1:4:1), from site to site", "method": "Plane-wave PAW DFT in our DFT code, at the one k-point (¼, ¼, ¼) and at the film's own fixed lattice. r²SCAN found the structures, with the middle of a smooth cutoff at 330 eV in the searches and then at 540 eV. HSE06, DD-PBE0 and HISS are single points at those structures, at 510 eV. DD-PBE0 has 1/ε∞ = 0.294 of exact exchange, by the film's calculated ε∞, and HISS is a double range-separated hybrid. An even number of electrons was relaxed without spin, and then tested for a lower magnetic state in r²SCAN, but not in the hybrids. \"HSE06, relaxed\" is no single point, but has each structure converged again in HSE06. At each charge DFT relaxed starting structures about the site. Where a first round of those gave a form of the wanted sort, with an even number of electrons, a learned potential proposed more. The lowest form of that sort was taken, which needn't be the lowest in the cell. Where hops were searched, it then settled, step by step, into any lower minimum that it reaches with its charge kept, either over less than 0.2 eV or, if that minimum is no hop away, by a way no higher than its lowest hop. The film wasn't annealed about it. Only the ion F⁻ was searched, between the film's atoms or in the place of an O that it pushes out. The first starts lay within about 3.5 Å of the chosen O, and were followed wherever they relaxed to. A hop moves the defect by over 1.5 Å, or changes which anions are bonded to each other. It keeps its charge all the way, and in r²SCAN has a barrier back of at least 0.15 eV. Ways on which the charge leaves for a band weren't aimed at, and don't count. A move of under 2.5 Å counts only if the ion both loses a metal and gains one. Changing places with an O was hardly searched. A hop may only cross the void that it's in, and leaving that can take several times as much, so the lowest doesn't show how mobile it is. A hop's barrier is r²SCAN's highest saddle over the start, with no zero-point energy or correction for images. Where it has several, those within 0.1 eV of that one were tested too, and some lower ones, as where its prefactor is large. Its rate adds the waiting time over any of them that lengthens the wait by a quarter or more in some method. An untested one may still be the slowest. A rate is along that one way, and counts no time in any minimum but the start. A hop's end may fall further. A single hop may be undone, so these aren't the activation energies of diffusion. Climbing-image nudged elastic bands (NEBs) ran towards the likeliest neighbouring minima. A saddle was sought at each hump, and any that converged was relaxed down both sides, until saddles, or NEBs with no hump, joined the two ends, or a few rounds had run. The lowest hops found are given, with each sort of end in turn. Rates are from harmonic transition-state theory with quantum modes and no thermal expansion, times Skodje and Truhlar's tunnelling factor for a parabolic barrier. A prefactor is one saddle's rate divided by exp(−barrier/kT), so it includes the zero-point energy, which the barrier leaves out. Every method's rate has r²SCAN's prefactor, in which any other mode within 15 cm⁻¹ of zero counts as 15. The modes are the whole cell's, at the lower cutoff. Structures and charges are r²SCAN's. A way that was still unjoined after a few rounds of NEBs was dropped, unless those put it under every joined hop, in which case more were run. In, Ga and Zn count as bonded to O, F or N within 2.65, 2.35 and 2.5 Å, and to Cl within 0.35 more. Two anions are bonded within 2.1 Å, or 2.3 with Cl. A metal's count of O leaves out an added O₂. Its bond to O is broken or made if it passes that length by 0.15 Å on both sides.", "film's_making": "The film is modelled by 8 cubic, periodic and stoichiometric cells of 174 atoms, with no surface and no hydrogen of their own. A learned potential cooled each from a melt, at 10 K/ps from 1,900 to 700 K, at no pressure. r²SCAN relaxed the cells to zero pressure, though a cube keeps a shear stress of about 1 GPa, and aged them: it put a vacancy (neutral, and +2) or a proton at each O, or a hydride beside each metal atom, relaxed, undid that and relaxed again, and kept any form that was over 0.04 eV lower with no O–O or metal–metal bond. A wider search can still find lower ones. A sputtered or ALD film isn't made so, and its structure may differ.", "known_errors": "At 14 sites of seven such defects in two compositions, r²SCAN's search was repeated with about twice the starts and paths. Two, of F and Cl in an O's place, found lower starts and hadn't ended. Of the others' 14 lowest barriers, eight stayed within 0.05 eV, and six fell, by 3 to 23%, so a lower hop is often missed. Converged again in cells four times as large, in r²SCAN at the lower cutoff, 13 barriers moved by 0.06 eV (root mean square; 4% of their mean), and one of them by about 20%. Another, which moves 26 atoms, didn't converge there. At the same structures, 94 r²SCAN barriers, none of them O₂'s, differed in VASP by 0.05 eV (root mean square; 4% of their mean), and the oxide ion's by 9%. Against the RPA at the same structures, 131 barriers of F, Cl, N₂ and the oxide ion differed by 8% in r²SCAN, 4% in HSE06, 5% in DD-PBE0 and 14% in HISS (root mean squares, over their mean of 1.3 eV). These defects' prefactors weren't tested, and nor was the harmonic approximation.", "lab_check": "We know of no measured barrier or rate that is surely this defect's, so these values are unchecked.", "cell": {"atoms": "In12 Ga48 Zn12 O102", "side_Å": 12.89, "film's_density_g/cm³": 5.53}, "site": "cell 7, site 161, an O that was chosen at random, apart from its cell's others", "charges": [{"charge": "−1", "start": {"it_is": "a fluoride ion", "its_anions": [{"atom": "F", "its_metals_(and_how_many_O_each_has)": "Ga at 1.99 Å (5 O), Zn at 2.08 Å (4 O), Ga at 2.29 Å (4 O)", "Bader_charge_e": -0.81}]}, "search": "21 relaxations at neighbouring places, 28 NEBs and 26 saddles, some of which may be the same", "hops": [{"hop": "F moves to another place", "its_move_Å": 4.91, "its_metals": {"kept": "none", "lost": "Ga2Zn", "gained": "Ga2"}, "saddles_on_the_way": 1, "film's_change": {"furthest_move": "F by 4.91 Å", "move_over_0.5_Å": "1 F"}, "saddle": {"its_unstable_mode_moves_most": "F", "its_anions": [{"atom": "F", "its_metals_(and_how_many_O_each_has)": "Ga at 1.99 Å (4 O)", "Bader_charge_e": -0.82}], "atoms_within_3.5_Å_of_the_moving_F_xyz": "F 0.00 0.00 0.00; Ga 1.62 0.25 1.13; O 2.18 0.91 -0.61; O 0.46 -0.56 2.33; Ga -0.78 -1.69 1.66; Zn 0.69 2.46 -0.39; O -0.07 -0.65 -2.54; O -2.19 -1.46 0.50; Ga 1.61 -0.06 -2.16; Ga -1.44 0.69 -2.23; O 1.00 2.09 1.57; O -2.50 1.23 -0.60; O -0.14 2.05 -2.04; Ga -2.84 0.21 0.87; Ga -0.29 1.34 2.85; O -1.99 0.51 2.59; O 0.04 -3.20 0.97", "imaginary_wavenumber_cm⁻¹": 100}, "end": {"it_is": "a fluoride ion", "its_anions": [{"atom": "F", "its_metals_(and_how_many_O_each_has)": "Ga at 1.89 Å (4 O), Ga at 2.18 Å (5 O)", "Bader_charge_e": -0.8}]}, "end_over_the_start_eV": {"r²SCAN": 0.48, "HSE06": 0.49, "DD-PBE0": 0.52, "HISS": 0.57}, "barrier_eV": {"r²SCAN": 1.7, "HSE06": 1.74, "DD-PBE0": 1.78, "HISS": 1.89, "HSE06, relaxed": 1.74}, "barrier's_range_across_methods": {"eV": 0.19, "percent_of_their_mean": 11}, "zero-point_change_eV": -0.03, "rates": {"100 °C": {"prefactor_THz": 27.0, "log10_of_the_rate_per_second": {"r²SCAN": -9.5, "HSE06": -10.1, "DD-PBE0": -10.6, "HISS": -12.1, "HSE06, relaxed": -10.0}, "range_in_decades": 2.6}, "250 °C": {"prefactor_THz": 24.0, "log10_of_the_rate_per_second": {"r²SCAN": -3.0, "HSE06": -3.4, "DD-PBE0": -3.8, "HISS": -4.8, "HSE06, relaxed": -3.4}, "range_in_decades": 1.8}, "400 °C": {"prefactor_THz": 23.0, "log10_of_the_rate_per_second": {"r²SCAN": 0.7, "HSE06": 0.3, "DD-PBE0": 0.0, "HISS": -0.8, "HSE06, relaxed": 0.4}, "range_in_decades": 1.4}}, "notes": ["At the end, relaxing in HSE06 led to another structure, with a move of 0.5 Å, so that has no value."]}, {"hop": "F moves to another place", "its_move_Å": 2.52, "its_metals": {"kept": "Ga", "lost": "GaZn", "gained": "Ga"}, "saddles_on_the_way": 1, "film's_change": {"furthest_move": "F by 2.52 Å", "move_over_0.5_Å": "1 F, 4 O and 1 Ga", "bonds_broken": "2 Ga–O", "bonds_made": "1 In–O and 1 Ga–O"}, "saddle": {"its_unstable_mode_moves_most": "F", "its_anions": [{"atom": "F", "its_metals_(and_how_many_O_each_has)": "Ga at 2.03 Å (3 O), Ga at 2.07 Å (4 O), Ga at 2.27 Å (4 O)", "Bader_charge_e": -0.81}], "atoms_within_3.5_Å_of_the_moving_F_xyz": "F 0.00 0.00 0.00; Ga -1.01 0.21 -1.75; Ga -0.11 1.39 1.53; Ga -0.72 -2.15 0.07; O -0.64 -1.55 -1.73; O -1.85 0.91 1.55; O 1.06 2.32 0.40; O 0.07 -1.93 1.85; O 0.29 1.30 -2.37; Ga 1.81 -1.10 1.95; O 1.11 0.51 2.65; Zn 2.88 0.02 -1.07; O -2.41 -2.02 0.75; Ga 1.27 2.65 -1.40; Ga -2.65 -0.64 1.98; O 3.33 -0.29 0.87", "imaginary_wavenumber_cm⁻¹": 99}, "end": {"it_is": "a fluoride ion", "its_anions": [{"atom": "F", "its_metals_(and_how_many_O_each_has)": "Ga at 1.84 Å (3 O), Ga at 2.03 Å (4 O)", "Bader_charge_e": -0.79}]}, "end_over_the_start_eV": {"r²SCAN": 1.02, "HSE06": 1.0, "DD-PBE0": 1.01, "HISS": 1.01, "HSE06, relaxed": 0.98}, "barrier_eV": {"r²SCAN": 1.72, "HSE06": 1.69, "DD-PBE0": 1.7, "HISS": 1.7, "HSE06, relaxed": 1.67}, "barrier's_range_across_methods": {"eV": 0.06, "percent_of_their_mean": 3}, "zero-point_change_eV": 0.0, "rates": {"100 °C": {"prefactor_THz": 24.0, "log10_of_the_rate_per_second": {"r²SCAN": -9.9, "HSE06": -9.5, "DD-PBE0": -9.6, "HISS": -9.6, "HSE06, relaxed": -9.1}, "range_in_decades": 0.8}, "250 °C": {"prefactor_THz": 28.0, "log10_of_the_rate_per_second": {"r²SCAN": -3.2, "HSE06": -2.9, "DD-PBE0": -3.0, "HISS": -3.0, "HSE06, relaxed": -2.6}, "range_in_decades": 0.6}, "400 °C": {"prefactor_THz": 29.0, "log10_of_the_rate_per_second": {"r²SCAN": 0.6, "HSE06": 0.8, "DD-PBE0": 0.7, "HISS": 0.7, "HSE06, relaxed": 1.0}, "range_in_decades": 0.4}}}], "barriers_of_the_other_hops_that_were_found,_in_r²SCAN_at_the_lower_cutoff_eV": [1.86, 2.0, 2.04, 2.54]}], "note_on_the_runs": "A run of rough relaxations has up to four, with the time of all and the steps of the longest.", "run_times": ["rough r²SCAN relaxations of a search, in our DFT code, 6 runs (175 atoms): 166 to 1,443 s each on 4 vCPUs (AMD EPYC 9755).", "rough r²SCAN bands, with their saddles and descents, in our DFT code, 28 runs (175 atoms): 391 to 7,239 s each on 4 vCPUs (AMD EPYC, AMD EPYC 9755, Intel Xeon).", "r²SCAN saddle search and single point, in our DFT code, 2 runs (175 atoms): 321 to 386 s each on 8 vCPUs (AMD EPYC 9755, Intel Xeon 6975P-C).", "single points in HSE06, DD-PBE0, HISS, with the search for lower states, in our DFT code, 4 runs (175 atoms): 41 to 48 s each on one H100.", "HSE06 saddle search and single point, in our DFT code, 2 runs (175 atoms): 28 to 58 s each on one H100.", "r²SCAN relaxation and single point, in our DFT code, 2 runs (175 atoms): 214 to 221 s each on 8 vCPUs (AMD EPYC, Intel Xeon).", "HSE06 relaxation and single point, in our DFT code, 2 runs (175 atoms): 23 to 26 s each on one H100.", "the whole cell's rough r²SCAN force constants, by finite differences, in our DFT code, 3 runs (175 atoms): 216 to 219 s each on one H100."]}